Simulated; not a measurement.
{"formula": "K3RaI4", "space_group": "P6_3/mmc", "property": "orbital make-up of the electronic states", "method": {"name": "r²SCAN+rVV10, with Löwdin's projections of the states", "program": "our DFT code", "known_error": "In our tests on 61 crystals, our DFT code and VASP agreed within 0.05 eV on a centre and 1 point on a share nine times in ten, but another choice of orbitals often changes a share by 10 to 60% of itself, and typically moves a centre by 0.1 eV, or by 0.3 for an early metal's d and 0.7 for a metal's p."}, "notes": ["Our DFT code projects the states on free atoms' orbitals, made orthogonal by Löwdin's method, and our own script averages over energy, so counts and shares are approximate.", "A shell's centre is the mean energy of the middle 80% of its filled states, over all its element's atoms, and its marks are the means around their 10% and 90% points. Its count includes its share of the bonds, so a formally empty shell has one too.", "Energies are from the Fermi level, and states are counted down to −17 eV. A shell may have gaps between its marks, so its centre is a mean and needn't be a level. Weight in a distant band can pull a mark far out, and the centre too.", "Densities of states are of both spins, and are converged to about 5%, except beside narrow peaks and in dips. Those at the Fermi level are averaged over about 0.1 eV, so beside a steep edge they take in its tail.", "The empty d shell of K isn't projected on, though those of Ca, Sr and Ba are. So the other atoms' figures take in part of that weight, and can read up to about a fifth higher than they would beside one of those three.", "The rest of the states lies in shells that aren't named, such as most elements' outer s, or in no orbital, as between the atoms. Most metals' empty p shells aren't projected on, so their neighbours' counts and shares take in part of that weight.", "The empty d shell of Ra is projected on for the shares, and not for the counts.", "The d shell of Ra is wide enough to take in part of the neighbours' states, so its weight at the Fermi level can be too high.", "These states are calculated without spin–orbit coupling, which would split I 5p.", "The remaining notes are on the crystal's structure and ground state.", "Nearly all the compounds of Ra from which the hull is built are copies of like elements' compounds, so a missing competing phase is likelier than usual.", "Without a U, r²SCAN+rVV10 can turn an insulating oxide or halide with moments into a metal.", "r²SCAN+rVV10 can give a metal moments that are too large, or that the real one lacks, and can choose the wrong order."], "caution": "The crystal's structure or ground state is in some doubt; see the notes after the results.", "values": {"filled_shells": {"K 3p": {"electrons_per_atom": 6.0, "centre_eV": -16.56, "lower_mark_eV": -16.7, "upper_mark_eV": -16.5}, "I 5p": {"electrons_per_atom": 5.7, "centre_eV": -5.01, "lower_mark_eV": -5.6, "upper_mark_eV": -4.6}}, "states_at_the_fermi_level_per_eV_per_atom": 0.03, "mean_states_per_eV_per_atom_in_ranges_from_the_fermi_level": {"−1.5 to 0 eV": 0.083, "−0.3 to 0 eV": 0.067, "0 to 0.3 eV": 0.02, "0 to 1.5 eV": 0.33}, "shares_at_the_fermi_level_percent": {"Ra 6d": 70, "I 5p": 4, "the rest": 27}, "states_at_the_fermi_level_per_eV_per_atom_of_its_element": {"Ra 6d": 0.17, "I 5p": 0.002}}, "structure": {"cell": {"a": 4.872, "c": 34.361}, "sites": [["K", "2a", 0, 0, 0], ["K", "4f", "1/3", "2/3", 0.6199], ["Ra", "2c", "1/3", "2/3", 0.25], ["I", "4e", 0, 0, 0.1791], ["I", "4f", "1/3", "2/3", 0.06]], "relaxed_in": "r²SCAN+rVV10", "starting_structure": "a guess, made by putting other elements into another crystal's structure, with its cell estimated from like compounds, by learned potentials and a fit to DFT's volumes"}, "ground_state": {"method": "r²SCAN+rVV10", "program": "our DFT code", "energy_above_hull_meV_per_atom": 22, "magnetic_order": "ferromagnetic", "kind_of_order_is_decided_in_this_method": false}, "notes_on_the_results": {"notes": ["Within 1.5 eV of the Fermi level the density of states, per eV and atom and averaged over about 0.1 eV, is highest (0.95) at the upper end of that range. Unaveraged, it is under 0.002, as in a gap or a very light band, from about −4.29 to −1.04 eV.", "The remaining notes are on the crystal's structure and ground state.", "The magnetic order is undecided, since the lowest states are too close to rank with confidence."]}, "run_times": {"this_property": ["Our DFT code, r²SCAN+rVV10 single point with density of states, 2 runs (16 atoms, 243 k-points, 768-point k-mesh for the density of states, spin-polarised): 3.0 to 3.3 min each on 16 vCPUs.", "Of these, the runs added for the analysis of the shells (methods run: r²SCAN+rVV10) used 47 vCPU-minutes.", "Of these, the runs added for the analysis of the Fermi level (methods run: r²SCAN+rVV10) used 53 vCPU-minutes.", "A calculation may also rest on runs that weren't added for it."]}}